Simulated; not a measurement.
{"formula": "Y2ZnRhO6", "space_group": "P2_1/c", "property": "magnetic ordering temperature, exchange couplings and magnons", "method": {"name": "r²SCAN fit to collinear orders' energies, with a classical Monte Carlo", "program": "The DFT code and UppASD 6.0.2", "known_error": "On insulators in our tests, it came within a quarter of the measured ordering temperature for 8 of 17, and was mostly too high."}, "notes": ["These values belong to the calculated collinear order, which may well not be the real one, and another order would have others.", "The couplings are from the energies of collinear orders, with the relaxed crystal held. 18 runs were made, in cells of up to 40 atoms. The k-meshes have 45 to 90 points.", "The magnons are from linear spin-wave theory without anisotropy.", "The Curie–Weiss temperature is much rougher than an ordering temperature, and can have the wrong sign where couplings compete.", "A coupling's neighbours are the number of such pairs that an atom of its first site has, on average.", "With the same couplings, quantum spins S would have mean-field and Curie–Weiss temperatures (S + 1)/S times as large as these classical ones.", "The remaining notes are on the crystal's structure and ground state.", "r²SCAN can choose the wrong magnetic order, or give one to a crystal that really has none."], "caution": "The crystal's structure or ground state is in some doubt; see the notes after the results.", "values": {"neel_temperature_K": 39, "mean_field_temperature_K": 50, "curie_weiss_temperature_K": -5.7, "model_keeps_the_order": true, "magnon_bandwidth_meV": 32, "fastest_magnon_speed_km_per_s": 12, "slowest_magnon_speed_km_per_s": 6.4, "mean_spins_with_what_they_induce_μB": {"Rh": 1.0}, "chief_couplings": [{"pair": "Rh–Rh", "distance_Å": 5.3, "neighbours": 2, "spins": "opposed", "J_meV": 0.38}, {"pair": "Rh–Rh", "distance_Å": 5.41, "neighbours": 4, "spins": "opposed", "J_meV": -1.51}, {"pair": "Rh–Rh", "distance_Å": 5.45, "neighbours": 4, "spins": "parallel", "J_meV": 0.9}, {"pair": "Rh–Rh", "distance_Å": 5.68, "neighbours": 2, "spins": "parallel", "J_meV": 1.07}, {"pair": "Rh–Rh", "distance_Å": 7.59, "neighbours": 2, "spins": "opposed", "J_meV": -0.64}, {"pair": "Rh–Rh", "distance_Å": 7.77, "neighbours": 2, "spins": "opposed", "J_meV": -0.33}]}, "structure": {"cell": {"a": 5.297, "b": 5.68, "c": 9.204, "beta": 124.44}, "sites": [["Y", "4e", 0.2215, 0.0775, 0.747], ["Zn", "2a", 0, 0, 0], ["Rh", "2d", 0.5, 0, 0.5], ["O", "4e", 0.1266, 0.1917, 0.44], ["O", "4e", 0.2603, 0.7022, 0.4373], ["O", "4e", 0.3765, 0.0428, 0.2546]], "relaxed_in": "r²SCAN", "starting_structure": "a guess, made by putting other elements into another crystal's structure, and relaxing or resizing it with learned potentials"}, "ground_state": {"method": "r²SCAN", "program": "dft", "energy_above_hull_meV_per_atom": 39, "magnetic_order": "antiferromagnetic"}, "notes_on_the_results": {"notes": ["They are fitted to E = −Σ J e·e over pairs of unit vectors, so a positive J favours parallel spins. There are 7 couplings, out to 9.2 Å, which take in those of longer bonds. Of the couplings, 1 is too small to tell from none, and taken as none. The fit has no separate term for 2 bonds within that reach, the shortest at 7.77 Å, so their couplings are either missing or taken in by others. The fit misses the energies by 0.30 meV per spin, where those energies span 9.6 meV per spin. So large a misfit could hide weak couplings that matter, so the results are rough.", "All of one atom's couplings add up to: Rh +13.0 meV. In such a sum each counts as positive where it favours this order. In the model, parallel spins lie 7.2 meV per spin above this order, with the structure held.", "In the model this order is stable against every small turn, so no spiral, canting or other order lies lower.", "The remaining notes are on the crystal's structure and ground state.", "Without a U, the gap in r²SCAN of a compound with moments on an open d shell can be several times too narrow.", "The ground state leaves out spin–orbit coupling, which is strong on Rh, and can change or remove the moments, and with them the order and any gap."]}, "run_times": {"this_property": ["r²SCAN single point, 18 runs (spin-polarised): from 10 s (20 atoms, 90 k-points) to 45 s (40 atoms, 50 k-points) on 16 vCPUs (AMD EPYC), summing to 8.2 min.", "UppASD, classical Heisenberg Monte Carlo temperature scan with the model's ground state and spin waves (4 spins and 32 couplings per cell, supercells of some thousands of spins): 16 s on 16 vCPUs (Intel Xeon).", "Together these used 2.2 vCPU-hours."]}}